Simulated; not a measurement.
{"formula": "LaNiIrGa2", "space_group": "P4/nmm", "property": "orbital make-up of the electronic states", "method": {"name": "r²SCAN, with Löwdin's projections of the states", "program": "our DFT code", "known_error": "In our tests on 61 crystals, our DFT code and VASP agreed within 0.05 eV on a centre and 1 point on a share nine times in ten, but another choice of orbitals often changes a share by 10 to 60% of itself, and typically moves a centre by 0.1 eV, or by 0.3 for an early metal's d and 0.7 for a metal's p."}, "notes": ["Our DFT code projects the states on free atoms' orbitals, made orthogonal by Löwdin's method, and our own script averages over energy, so counts and shares are approximate.", "A shell's centre is the mean energy of the middle 80% of its filled states, over all its element's atoms, and its marks are the means around their 10% and 90% points. Its count includes its share of the bonds, so a formally empty shell has one too.", "Energies are from the Fermi level, and states are counted down to −12 eV, or −17 for La 5d, Ga 4s and Ga 4p. A shell may have gaps between its marks, so its centre is a mean and needn't be a level. Weight in a distant band can pull a mark far out, and the centre too.", "Densities of states are of both spins, and are converged to about 5%, except beside narrow peaks and in dips. Those at the Fermi level are averaged over about 0.1 eV, so beside a steep edge they take in its tail.", "The rest of the states lies in shells that aren't named, such as most elements' outer s, or in no orbital, as between the atoms. Most metals' empty p shells aren't projected on, so their neighbours' counts and shares take in part of that weight.", "The d shell of La is wide enough to take in part of the neighbours' states, so its weight in the filled states and at the Fermi level can be too high.", "The f shell of La is empty in the free atom, so its count is mixed in from other states, and its weight in the filled states and at the Fermi level depends much on the projection.", "These states are calculated without spin–orbit coupling, which would split Ir 5d."], "structure": {"origin_choice": 2, "cell": {"a": 4.287, "c": 9.801}, "sites": [["La", "2c", 0.25, 0.25, 0.2444], ["Ni", "2c", 0.25, 0.25, 0.6198], ["Ir", "2a", 0.75, 0.25, 0], ["Ga", "2b", 0.75, 0.25, 0.5], ["Ga", "2c", 0.25, 0.25, 0.8668]], "relaxed_in": "r²SCAN", "starting_structure": "a guess, made by putting other elements into another crystal's structure, and relaxing or resizing it with learned potentials"}, "values": {"filled_shells": {"La 5d": {"electrons_per_atom": 2.1, "centre_eV": -2.82, "lower_mark_eV": -7.1, "upper_mark_eV": -0.4}, "La 4f": {"electrons_per_atom": 0.2, "centre_eV": -1.84, "lower_mark_eV": -4.5, "upper_mark_eV": -0.3}, "Ni 3d": {"electrons_per_atom": 8.9, "centre_eV": -1.77, "lower_mark_eV": -2.8, "upper_mark_eV": -1.0}, "Ir 5d": {"electrons_per_atom": 8.0, "centre_eV": -2.67, "lower_mark_eV": -4.8, "upper_mark_eV": -1.2}, "Ga 4s": {"electrons_per_atom": 1.2, "centre_eV": -6.72, "lower_mark_eV": -8.6, "upper_mark_eV": -2.5}, "Ga 4p": {"electrons_per_atom": 2.2, "centre_eV": -3.03, "lower_mark_eV": -7.7, "upper_mark_eV": -0.5}}, "states_at_the_fermi_level_per_eV_per_atom": 0.49, "mean_states_per_eV_per_atom_in_ranges_from_the_fermi_level": {"−1.5 to 0 eV": 0.75, "−0.3 to 0 eV": 0.49, "0 to 0.3 eV": 0.54, "0 to 1.5 eV": 0.48}, "shares_at_the_fermi_level_percent": {"Ga 4p": 32, "La 5d": 27, "Ni 3d": 20, "Ir 5d": 9, "Ga 4s": 3, "La 4f": 3, "the rest": 7}, "states_at_the_fermi_level_per_eV_per_atom_of_its_element": {"La 5d": 0.65, "La 4f": 0.069, "Ni 3d": 0.48, "Ir 5d": 0.22, "Ga 4s": 0.038, "Ga 4p": 0.39}}, "ground_state": {"method": "r²SCAN", "program": "our DFT code", "energy_above_hull_meV_per_atom": 2, "magnetic_order": "none"}, "notes_on_the_results": {"notes": ["Within 1.5 eV of the Fermi level the density of states, per eV and atom and averaged over about 0.1 eV, is highest (2.55) at the lower end of that range. Within 1.5 eV of the Fermi level it is lowest (0.36) at +0.95 eV."]}, "run_times": {"this_property": ["Our DFT code, r²SCAN single point with density of states (10 atoms, 256 k-points, 1,575-point k-mesh for the density of states): 16 s on 16 vCPUs (AMD EPYC)."]}}